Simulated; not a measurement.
{"formula": "Ca2Zr7O16", "space_group": "R-3", "property": "infrared spectrum", "method": {"name": "r²SCAN, from the harmonic vibrations at Γ and the Born charges", "program": "dft", "known_error": "In our tests of r²SCAN on 200 measured infrared and Raman lines of 41 crystals, half of the frequencies were within 1.6% and nine in ten within 7%, soft ones worst, but no intensity was compared with a measurement."}, "notes": ["By symmetry, the optical modes are 12Ag + 12Eg, seen in Raman spectra alone; and 12Au + 12Eu, seen in infrared spectra alone.", "The lines are at their harmonic, transverse frequencies. Stability away from Γ wasn't calculated. Only some are described one by one, mostly the strongest. Intensities are areas, averaged over directions and for a mole of the formula as it's written. A relative one has the largest as 100, and is null where symmetry forbids the line. Brackets give the direction of the field that is absorbed. Only the main shares of the kinetic energy are given. A line with no motion named may still stretch bonds.", "The remaining notes are on the crystal's structure and ground state.", "The gap in r²SCAN is typically 20 to 30% too narrow, by our tests."], "structure": {"cell": {"a": 6.368, "c": 26.512}, "sites": [["Ca", "6c", 0, 0, 0.3332], ["Zr", "3a", 0, 0, 0], ["Zr", "18f", 0.001, 0.3734, 0.8862], ["O", "6c", 0, 0, 0.2387], ["O", "6c", 0, 0, 0.425], ["O", "18f", 0.0084, 0.2901, 0.9599], ["O", "18f", 0.0141, 0.2906, 0.1361]], "relaxed_in": "r²SCAN", "starting_structure": "a guess, made by putting other elements into another crystal's structure, and relaxing or resizing it with learned potentials"}, "values": {"infrared_active_lines": 24, "strongest_line_cm-1": 346, "its_intensity_km_per_mol": 5774, "total_intensity_km_per_mol": 29556, "highest_polar_longitudinal_frequency_cm-1": 746, "lines": [{"frequency_cm-1": 116, "symmetry": "Eu (⊥ c)", "relative_intensity": 1, "raman_active": false, "kinetic_energy": "Zr 41%, Ca 38%, O 21%"}, {"frequency_cm-1": 252, "symmetry": "Eu (⊥ c)", "relative_intensity": 35, "raman_active": false, "kinetic_energy": "Zr 51%, O 46%"}, {"frequency_cm-1": 273, "symmetry": "Eu (⊥ c)", "relative_intensity": 56, "raman_active": false, "kinetic_energy": "O 60%, Zr 39%"}, {"frequency_cm-1": 305, "symmetry": "Eu (⊥ c)", "relative_intensity": 37, "raman_active": false, "kinetic_energy": "O 81%, Zr 19%", "motion": "stretches Zr–O"}, {"frequency_cm-1": 346, "symmetry": "Eu (⊥ c)", "relative_intensity": 100, "raman_active": false, "kinetic_energy": "O 62%, Zr 38%", "motion": "stretches Zr–O"}, {"frequency_cm-1": 358, "symmetry": "Au (∥ c)", "relative_intensity": 60, "raman_active": false, "kinetic_energy": "O 65%, Zr 32%"}, {"frequency_cm-1": 383, "symmetry": "Au (∥ c)", "relative_intensity": 53, "raman_active": false, "kinetic_energy": "O 79%, Zr 20%", "motion": "stretches Zr–O"}, {"frequency_cm-1": 440, "symmetry": "Eu (⊥ c)", "relative_intensity": 32, "raman_active": false, "kinetic_energy": "O 97%", "motion": "stretches Zr–O"}, {"frequency_cm-1": 593, "symmetry": "Eu (⊥ c)", "relative_intensity": 32, "raman_active": false, "kinetic_energy": "O 98%", "motion": "stretches Zr–O"}, {"frequency_cm-1": 786, "symmetry": "Ag", "relative_intensity": null, "raman_active": true, "kinetic_energy": "O 95%", "motion": "stretches Zr–O"}], "all_absorbing_lines_cm-1": [116, 142, 149, 177, 192, 210, 252, 255, 257, 273, 300, 305, 346, 358, 382, 383, 440, 460, 476, 515, 548, 593, 635, 713], "their_relative_intensities": [1, 2, 6, 3, 5, 18, 35, 3, 20, 56, 0, 37, 100, 60, 16, 53, 32, 8, 4, 0, 6, 32, 13, 2]}, "ground_state": {"method": "r²SCAN", "program": "dft", "energy_above_hull_meV_per_atom": 0, "magnetic_order": "none"}, "notes_on_the_results": {"notes": ["The Born charges, as means over directions and each element's atoms, are 2.48 for Ca, 5.27 for Zr and −2.62 for O."]}, "run_times": {"this_property": ["r²SCAN DFPT Γ-point phonons, permittivity and Born charges with their ground state (25 atoms, 32 k-points, 32-point k-mesh for the field's response in a reduced basis): 6.0 min on 16 vCPUs (AMD EPYC)."]}}